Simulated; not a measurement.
{"series": "Adsorption of trimethylsilyl compounds, Me3SiX, on bare MgO(100)", "what_changes": "the group X", "about": "These values are gathered from the members' own records, and the series may have further members that aren't given here. A pair of members is compared in the methods that have both. The methods disagree on it if two put it in opposite orders, each by more than any stated margin, and it's otherwise too close to tell if one is within that margin. Signs are counted likewise. A percentage is null where the mean size is within the margin. Agreement between methods doesn't show that they're right.", "quantities": [{"quantity": "adsorption energy, in eV", "methods_and_checks": ["Plane-wave PAW DFT, with one adsorbate in a periodic slab's cell. A learned potential proposed the poses, r²SCAN+rVV10 relaxed the best, and the other functionals took its lowest structure, which they relaxed again on metals and left as it was elsewhere, so another form may be lower in them. Each value is for the lowest structure found in which the adsorbate stays whole, counted from the clean slab and the free adsorbate, and is negative for binding. A member that reacted in every start, or in effect in its lowest structure, is missing. Reactions weren't searched for and no barrier was calculated, so a member with no remark on a lower product may be only metastable too. Members can also differ in their cell, as each one's coverage shows, and unlike surfaces in their slab's thickness and in how fully they're ended."], "members": [{"member": "SiHMe3", "note": "0.7 per nm²; H partly bonded to the surface's Mg at 2.19 Å; its class is unchecked against measurements", "r²SCAN+rVV10": -0.48, "rev-vdW-DF2": -0.36, "RPBE-D3": -0.65, "HSE06-D3": -0.7, "ωB97M-V": -0.51}, {"member": "SiMe4", "note": "0.7 per nm²; no bond to the surface; its class is unchecked against measurements", "r²SCAN+rVV10": -0.42, "rev-vdW-DF2": -0.32, "RPBE-D3": -0.59, "HSE06-D3": -0.63, "ωB97M-V": -0.44}, {"member": "SiMe3Cl", "note": "0.7 per nm²; Cl bonded to the surface's Mg at 2.82 Å; the search also met a lower product of a reaction, at -0.95 eV in r²SCAN+rVV10; its class is unchecked against measurements", "r²SCAN+rVV10": -0.5, "rev-vdW-DF2": -0.38, "RPBE-D3": -0.61, "HSE06-D3": -0.74, "ωB97M-V": -0.53}, {"member": "SiMe3(NMe2)", "note": "0.7 per nm²; N bonded to the surface's Mg at 2.46 Å; its class is unchecked against measurements", "r²SCAN+rVV10": -0.87, "rev-vdW-DF2": -0.65, "RPBE-D3": -1.15, "HSE06-D3": -1.14, "ωB97M-V": -0.94}, {"member": "SiMe3(NHSiMe3)", "note": "0.7 per nm²; no bond to the surface; its class is unchecked against measurements", "r²SCAN+rVV10": -0.73, "rev-vdW-DF2": -0.55, "RPBE-D3": -1.04, "HSE06-D3": -1.1, "ωB97M-V": -0.78}], "agreement": {"margin": 0.05, "all methods": {"on_each_member's_sign": {"agree": 5, "disagree": 0}, "on_each_pair's_order": {"agree": 6, "disagree": 0, "too_close_to_tell": 4}}, "rev-vdW-DF2 against r²SCAN+rVV10": {"on_each_member's_sign": {"agree": 5, "disagree": 0}, "on_each_pair's_order": {"agree": 8, "disagree": 0, "too_close_to_tell": 2}, "mean_difference": 0.148, "mean_absolute_difference_as_percent_of_the_mean_size": 24.7, "mean_absolute_difference_in_changes_between_members_as_percent_of_their_mean_size": 26.1}, "RPBE-D3 against r²SCAN+rVV10": {"on_each_member's_sign": {"agree": 5, "disagree": 0}, "on_each_pair's_order": {"agree": 8, "disagree": 0, "too_close_to_tell": 2}, "mean_difference": -0.208, "mean_absolute_difference_as_percent_of_the_mean_size": 34.7, "mean_absolute_difference_in_changes_between_members_as_percent_of_their_mean_size": 44.3}, "HSE06-D3 against r²SCAN+rVV10": {"on_each_member's_sign": {"agree": 5, "disagree": 0}, "on_each_pair's_order": {"agree": 8, "disagree": 0, "too_close_to_tell": 2}, "mean_difference": -0.262, "mean_absolute_difference_as_percent_of_the_mean_size": 43.7, "mean_absolute_difference_in_changes_between_members_as_percent_of_their_mean_size": 32.2}, "ωB97M-V against r²SCAN+rVV10": {"on_each_member's_sign": {"agree": 5, "disagree": 0}, "on_each_pair's_order": {"agree": 9, "disagree": 0, "too_close_to_tell": 1}, "mean_difference": -0.04, "mean_absolute_difference_as_percent_of_the_mean_size": 6.7, "mean_absolute_difference_in_changes_between_members_as_percent_of_their_mean_size": 10.4}}}]}